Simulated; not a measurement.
{"property": "local vibrational modes of a defect", "host": "bixbyite In₂O₃", "formula": "In2O3", "defect": "F on a site of O", "symbol": "F_O", "charge": "+1", "space_group_of_the_host": "Ia-3", "series": ["Local modes of an atom on a site of O in bixbyite In₂O₃", "Local modes of F_O in bixbyite In₂O₃, by charge", "Local modes of F_O(+1) across hosts"], "method": "Every value is calculated by DFT, and not measured, in the plane-wave PAW program VASP 6.6.1, and is in the meta-GGA r²SCAN unless it's under another method's name. The cell has 80 sites, on the lattice of r²SCAN in our DFT code, with one mean-value k-point, a cutoff of 500 eV and the PAW files F_GW_new, In_d and O_GW_new. Its charge has a uniform background, and its forces no correction for that. Each run began with a rough one in PBEsol, from neutral atoms, whose mismatch in charge can set off a BRMIX warning there. The form and spin that it starts from were the lowest at this charge in HSE06, in a search of many sites, shapes and spins in our DFT code, on an earlier build, in which this charge is stable for some Fermi levels. That leaves out states whose carrier spreads into the host's bands. Such a search misses a lower form in about 4% of cases. r²SCAN relaxed that start, and moved the light atom (F#1) by ±0.02 Å along three axes. The other force constants began as the perfect supercell's in r²SCAN, with guessed springs for new bonds. Those that a local mode needs were then calculated, by further moves along it, until at least 95% of it lay along calculated moves. That analysis is by our own code. To compare methods, the screened hybrid HSE06 and the GGAs PBEsol and RPBE were each set to relax the defect in that cell, and to move one light atom there along its stiffest axis. All keep that one lattice. Each method's own would change its values. There is no dispersion term, spin–orbit coupling, temperature or zero-point expansion of the lattice.", "lab_check": "For modes of heavier atoms, r²SCAN passed a check against 45 measured lines in semiconductors, with none in an oxide. It found no mode for one. Its harmonic values of the rest were 2.0% off on average and 9% at worst, and its changes between defects in one host were 8% off, with the right sign in 269 of the 270 that were over 3%. HSE06 was about 2% off, and PBEsol and RPBE 3 to 4% too low. Over both H and heavier atoms, 45 isotope shifts were 4.6% off. Most of the measured lines were read in abstracts, reviews and tables, and no mode in a gap of the host's bands was among them.", "known_error": "In 95 defects in oxides, nitrides and other crystals with wide gaps, a cell of about twice this size changed local modes by 0.5% on average and 2.6% at most, but for one that relaxed otherwise. A 2×2×2 k-mesh changed those of about 120 defects by 0.2% on average and 3% at most. Harder PAW files at 950 eV changed 115 defects' modes by 0.5% on average and 7% at most. Moving every atom changed three defects' by at most 0.2%. A mode near a band's edge can count as local in one cell and not in another, and one can be missed if it's weakly localised, above all in a gap, or if it lies mostly on a displaced neighbour. Under 1,000 cm⁻¹ HSE06's values, which come from its forces, are now and then rough. ", "definitions": "A local mode here lies outside the perfect crystal's phonon bands (over 1% above their top, or in a gap and 2.5% clear of them), and has at least 30% of its kinetic energy on the light atoms and their neighbours. The defect's other atoms may have modes of their own, which are given apart, and only where they were calculated and lie over 2% above the bands. The point group is that of the atoms within about 3 Å of the defect, to 0.05 Å. Modes that it makes degenerate are given as one, at their mean, since the cell's shape and its k-points can split them, and can lower the point group too. Wavenumbers are harmonic unless they're called anharmonic, and are for each element's commonest isotope. Whether a mode shows in infrared absorption or Raman scattering isn't calculated. A light atom's force constants and own wavenumbers are with every other atom held, along its three principal axes, and aren't lines of a spectrum. Its quartiles are those of the wavenumbers among which its kinetic energy along that axis is shared once all atoms move. Inside the host's bands these are rough, since they rest mostly on the perfect crystal's force constants, and are no sharp lines. A small v is a vacancy.", "notes": ["The perfect host's force constants were calculated with the PAW file In_d_GW in place of In_d."], "structure_in_r²SCAN": {"shape": "One F lies on a 4-fold site of O, with 4 In at 2.23 to 2.42 Å and 5 O at 2.75 to 2.84 Å.", "point_group": "C1", "atoms_Å": {"F#1": "0.000 0.000 0.000", "In#2": "1.106 1.677 -0.956", "In#3": "-1.581 -1.381 -0.920", "In#4": "0.748 -1.396 1.735", "In#5": "-1.555 1.278 1.347", "O#6": "-0.525 -2.660 0.459", "O#7": "-0.144 2.704 0.517"}, "largest_force_left_eV/Å": 0.008}, "electrons_in_r²SCAN": {"net_spin_μB": 0, "least_gap_within_one_spin_at_the_k_point_eV": 2.55, "energies_of_other_net_spins_above_it_unrelaxed_eV": {"2 μB": 2.54}}, "top_of_the_host's_phonon_bands_in_r²SCAN": "628 cm⁻¹, from the force constants of a perfect cell of 160 sites. Those lack the long-range field of the longest longitudinal optical waves, which may lie higher, or in a gap. Without that field a gap among the optical bands can also close, and a mode in it then isn't listed.", "local_modes": "In r²SCAN none was found about F#1, whose motion is shared among the host's own modes, or only weakly localised.", "light_atoms_in_r²SCAN": [{"atom": "F#1", "neighbours_Å": {"In#2": 2.225, "In#3": 2.292, "In#4": 2.349, "In#5": 2.422, "O#6": 2.75, "O#7": 2.757}, "principal_axes": [{"axis": "-0.51 -0.79 0.32", "force_constant_eV/Å²": 9.48, "own_wavenumber_cm⁻¹": 368, "quartiles_cm⁻¹": [310, 340, 420]}, {"axis": "-0.26 0.50 0.83", "force_constant_eV/Å²": 4.62, "own_wavenumber_cm⁻¹": 257, "quartiles_cm⁻¹": [220, 230, 230]}, {"axis": "-0.82 0.34 -0.46", "force_constant_eV/Å²": 3.72, "own_wavenumber_cm⁻¹": 231, "quartiles_cm⁻¹": [200, 220, 220]}]}], "own_wavenumber_of_F#1_along_its_stiffest_axis": {"by_method_cm⁻¹": {"r²SCAN": 368, "HSE06": 356, "PBEsol": 353, "RPBE": 372}, "methods'_range_as_%_of_their_mean": 5.3}, "bonds_by_method_Å": {"mean from F#1 to In#2 and In#3": {"r²SCAN": 2.258, "HSE06": 2.263, "PBEsol": 2.261, "RPBE": 2.263}}, "host_crystal": {"primitive_cell_Å": ["5.0785 5.0785 5.0785", "5.0785 -5.0785 -5.0785", "-5.0785 5.0785 -5.0785"], "supercell_matrices": {"80 sites": [[1, 0, 1], [0, 1, 1], [-1, -1, 0]]}}, "run_times": ["r²SCAN relaxation, force constants and local modes, in VASP, in the small cell (80 atoms): 1,257 s on 16 vCPUs (AMD EPYC).", "HSE06 relaxation and displacements, in VASP, in the small cell (80 atoms): 1,527 s on 32 vCPUs (AMD EPYC).", "PBEsol relaxation and displacements, in VASP, in the small cell (80 atoms): 248 s on 16 vCPUs (AMD EPYC).", "RPBE relaxation and displacements, in VASP, in the small cell (80 atoms): 472 s on 16 vCPUs (AMD EPYC).", "r²SCAN single point at another spin, in VASP, in the small cell (80 atoms): 213 s on 16 vCPUs (AMD EPYC)."]}